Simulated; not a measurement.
{"formula": "Sr4RhTi3O12", "space_group": "C2/m", "property": "magnetic ground state among collinear orders", "method": {"name": "r²SCAN", "program": "dft", "known_error": "On oxides and halides that come out as metals without a U in our tests, it told rightly whether a magnet has a net moment or is an antiferromagnet in 25 of 44, and gave moments to 32 of 38 that have no magnetic order. Its competing phases and elements may have used one too. Put on one zero, their energies agreed within 0.13 meV per atom in nine of ten, but about one magnetic run in fifty ended in another state."}, "notes": ["The moments are spins alone, and a site's is that within a sphere whose radius is about 0.4 of its atom's shortest bond. That holds only a third to three quarters of a 4d or 5d ion's spin.", "A label such as O5 counts that element's sites, in the structure's order.", "Without a U, r²SCAN can turn an insulating oxide or halide with moments into a metal.", "r²SCAN can give a metal moments that are too large, or that the real one lacks, and can choose the wrong order."], "caution": "Some of these results are doubtful; see the notes after them.", "values": {"magnetic_order": "ferromagnetic", "kind_of_order_is_decided_in_this_method": true, "net_moment_μB_per_formula_unit": 1.0, "magnetisation_T": 0.049, "site_moments_μB": {"Rh": 0.48, "O5": 0.1, "O1": 0.06}, "spin_polarisation_at_fermi_level_percent": -100, "whole_band_gap_of_the_insulating_spin_eV": 1.81, "list_of_orders": [{"order": "parallel spins", "energy_meV_per_magnetic_atom": 0}, {"order": "spins opposed in half of the Rh–Rh pairs at 5.52 Å and half at 7.81 Å", "energy_meV_per_magnetic_atom": 7.9}, {"order": "spins opposed in none of the Rh–Rh pairs at 5.52 Å and all at 7.81 Å", "energy_meV_per_magnetic_atom": 8.2}, {"order": "spins opposed in all of the Rh–Rh pairs at 5.52 Å and none at 7.81 Å (0.4 μB on Rh)", "energy_meV_per_magnetic_atom": 16.0}]}, "structure": {"cell": {"a": 7.782, "b": 7.837, "c": 7.823, "beta": 90.02}, "sites": [["Sr", "8j", 0.2497, 0.2501, 0.2517], ["Rh", "2a", 0, 0, 0], ["Ti", "2b", 0, 0.5, 0], ["Ti", "2c", 0, 0, 0.5], ["Ti", "2d", 0, 0.5, 0.5], ["O", "4g", 0, 0.2528, 0], ["O", "4h", 0, 0.2508, 0.5], ["O", "4i", 0.0211, 0, 0.7463], ["O", "4i", 0.2502, 0, 0.4803], ["O", "4i", 0.2507, 0, 0.0209], ["O", "4i", 0.4804, 0, 0.7498]], "relaxed_in": "r²SCAN", "starting_structure": "a guess, made by putting other elements into another crystal's structure, and relaxing or resizing it with learned potentials"}, "ground_state": {"method": "r²SCAN", "program": "dft", "energy_above_hull_meV_per_atom": 3}, "notes_on_the_results": {"notes": ["By their coarse meshes of k-points, the list's energies can be several meV off.", "The polarisation is averaged over about 0.1 eV, and is negative since it favours the minority spin.", "The crystal's relaxation began in space group P-1 with 20 atoms in the primitive cell, and ended within 0.03 Å of the higher symmetry of space group C2/m.", "This is the lowest state found from 15 collinear starts. The list's distances and energies, per Rh, are from rougher runs with fewer k-points, on the structure relaxed from parallel spins. With the two compared states relaxed and with the full k-points, the best other state of short period lies 7.5 meV per Rh higher. An order that turns over less often, as with two layers up and two down, lies closer to parallel spins, at +6.1 meV per Rh with the full k-points, but isn't counted as the best other state. The list leaves out further states, from +16.5 up.", "The ground state's Fermi level lies about 0.6 eV below a gap of about 1.0 eV, with 1 hole between them for every 20 atoms. It is a half-metal, with its gap in the majority spin.", "The ground state leaves out spin–orbit coupling, which is strong on Rh, and can change or remove the moments, and with them the order and any gap."]}}